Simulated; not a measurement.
{"material": "P4/nmm TmOI(001) on Fm-3m Na₂O(111)", "family": "junctions of semiconductors and insulators", "design": {"substrate": "Na2O", "film": "TmOI", "fit": 1}, "method": "One abrupt interface between two stoichiometric slabs in vacuum, at 0 K, with the film strained to the substrate. Indices are on the axes of each space group's standard setting. Each crystal was relaxed beforehand in r²SCAN+rVV10 in VASP. The learned potential PET-MAD ranked its faces and endings, and with D3 chose the arrangement, and but for magnetic metals and some other magnets set the film's thinning and inner displacements and each slab's far face, which DFT holds as they are. r²SCAN+rVV10 in our DFT code (PAW, 480 eV, dipole correction) relaxed up to 6 Å on each side of the interface, and the same atoms of each slab alone, for up to three pairs of endings. The values are those of the pair with the highest work of separation less the cost of its two cuts, which is the potential's less what the bare slabs gain in DFT. Band edges are those of the unstrained bulk crystals in HSE06, plus any spin–orbit shift from r²SCAN in VASP, lined up by the atoms' potentials in each slab's middle, and followed to the interface along any field there.", "check_against_measurements": {"summary": "The valence offsets were compared with published measurements on 103 pairs, whatever face was measured, and the conduction offsets on 40, many of them derived from measured gaps. They were 0.91 and 0.93 eV off (root mean square). Half of the valence offsets were within 0.38 eV, but 19 missed by over 1 eV, and the worst by 3.9 eV. Sorted afterwards, those with a face that is said to be made neutral by a partly filled plane, or with a warning of a field, did no better than predicting no change, and those with a gap of over 6 eV were about 1.2 eV off. The work and the dipole are unchecked. About a fifth of the library was added after this comparison: most of its magnets, ordered alloys and semimetals, every crystal of over 24 atoms, and those with Pr, Nd or a noble gas.", "properties": {"valence offset": {"bar": "missed, with a mean error in a change of 0.92 eV, against a bar of 0.35 and 1.76 for predicting no change", "least_change_taken_as_resolved": "0.95 eV"}, "conduction offset": {"bar": "missed, with a mean error in a change of 0.70 eV, against a bar of 0.35 and 1.42 for predicting no change", "least_change_taken_as_resolved": "0.95 eV"}}}, "known_limit": "Where our DFT code holds a lanthanide's 4f shell in the core, it uses pslibrary's PAW files with an added f projector. That projector was set by agreement with VASP, so a repeat in VASP isn't wholly independent. Our DFT code often warns that a k-mesh, which is shifted off Γ, lacks the crystal's symmetry. For 107 bulk crystals with that warning, the HSE06 gaps were within 0.1 eV of VASP's. Its effect on the slabs is untested.", "warnings": ["The 4f electrons of Tm are held in the core, as for a trivalent atom, by pslibrary's PAW files with an added f projector that was set by agreement with VASP.", "Nothing tests how far the two crystals would react in time, or whether this interface could be grown. Other faces, endings or oxygen contents can give very different values."], "substrate": {"formula": "Na2O", "space_group": "Fm-3m", "lattice_lengths_A": [5.461, 5.461, 5.461], "face": "(111)", "cells_in_the_ending": 1, "outer_planes_before_relaxing": "Na, O at 0.8 Å, Na at 1.6 Å", "on_the_relaxed_bare_face": "each element's outermost atom lies at a depth of 0.0 Å for Na and 0.8 Å for O", "hse06_gap_eV": 3.59, "r2scan_rvv10_gap_without_spin_orbit_coupling_eV": 2.64, "spin_orbit_coupling_included": false, "bare_ionisation_energy_eV": 3.93, "bare_electron_affinity_eV": 0.34}, "film": {"formula": "TmOI", "space_group": "P4/nmm", "lattice_lengths_A": [3.853, 3.853, 9.14], "face": "(001)", "cells_in_the_ending": 1, "outer_planes_before_relaxing": "I, Tm at 1.9 Å, O₂ at 3.0 Å", "on_the_relaxed_bare_face": "each element's outermost atom lies at a depth of 0.0 Å for I, 1.9 Å for Tm and 2.9 Å for O", "note": "The lattice lengths are the unstrained crystal's, and the bare levels the strained film's.", "hse06_gap_eV": 4.01, "r2scan_rvv10_gap_without_spin_orbit_coupling_eV": 3.72, "spin_orbit_coupling_included": true, "bare_ionisation_energy_eV": 6.62, "bare_electron_affinity_eV": 2.61}, "fit": "5 cells of TmOI(001) on 6 of Na₂O(111), with [100] along [10-1], in 77.5 Å² and 168 atoms; the film is strained by +4.2% and +0.2% in the plane and −2.8% along its normal", "values": {"valence_offset_eV": -2.54, "conduction_offset_eV": -2.12, "work_of_separation_J_per_m2": 0.19, "shortest_distance_across_A": 3.21, "interface_dipole_eV": 0.15, "alignment": "staggered (type II), with the lower conduction edge in TmOI and the higher valence edge in Na₂O"}, "standard_errors": {}, "definitions": {"valence_offset_eV": "The film's valence edge less the substrate's.", "conduction_offset_eV": "The film's conduction edge less the substrate's.", "work_of_separation_J_per_m2": "The energy to part the interface into two relaxed slabs, with the film still strained.", "shortest_distance_across_A": "The shortest distance between an atom of the substrate and one of the film.", "interface_dipole_eV": "How far joining raises the film's levels against the substrate's, from where a common vacuum level puts them."}, "search": ["the learned potential PET-MAD, with D3's dispersion, relaxed 32 placings, and has a work of separation of 0.45 J/m² for this one", "Na₂O ends, before relaxing and in one cell of its face, in Na, O at 0.8 Å, Na at 1.6 Å", "TmOI ends, before relaxing and in one cell of its face, in I, Tm at 1.9 Å, O₂ at 3.0 Å", "the potential has no spin, and was given Y in place of Tm"], "other_endings": [], "bonding": "shortest distance across 3.21 Å (I–Na, the film's atom first); contacts within 1.17 times their covalent radii and 0.7 Å of both atoms' shortest: I–Na 3.9 per nm² at 3.21–3.55 Å", "structure": {"cell_A": [[3.862, 0.0, 0.0], [0.0, 20.065, 0.0], [0.0, 0.0, 50.4]], "symbols": "Na O Na Na O Na Na O Na Na O Na Na O Na Na O Na Na O Na Na O Na Na O Na Na O Na Na O Na Na O Na Na O Na Na O Na Na O Na Na O Na Na O Na Na O Na Na O Na Na O Na Na O Na Na O Na Na O Na Na O Na Na O Na Na O Na Na O Na Na O Na Na O Na Na O Na Na O Na Na O Na Na O Na Na O Na Na O Na Na O Na I Tm O O Tm I I Tm O O Tm I I Tm O O Tm I I Tm O O Tm I I Tm O O Tm I I Tm O O Tm I I Tm O O Tm I I Tm O O Tm I I Tm O O Tm I I Tm O O Tm I", "substrate_atoms": 108, "positions_from_the_learned_potential_A": [[0.01, 20.06, 7.46], [1.94, 1.11, 8.29], [0.01, 2.23, 9.09], [1.93, 1.11, 10.67], [0.0, 2.23, 11.45], [0.0, 0.0, 12.24], [0.0, 2.23, 13.81], [0.0, 0.0, 14.6], [1.93, 1.11, 15.39], [0.0, 0.0, 16.97], [1.93, 1.11, 17.75], [0.0, 2.23, 18.54], [1.92, 1.11, 20.12], [3.86, 2.23, 20.87], [3.86, 0.0, 21.7], [3.86, 2.24, 23.27], [3.86, 20.06, 24.02], [1.93, 1.12, 24.86], [1.94, 3.34, 7.46], [0.01, 4.46, 8.29], [1.94, 5.57, 9.09], [3.86, 4.46, 10.67], [1.93, 5.57, 11.45], [1.93, 3.34, 12.24], [1.93, 5.57, 13.81], [1.93, 3.34, 14.6], [3.86, 4.46, 15.39], [1.93, 3.34, 16.97], [0.0, 4.46, 17.75], [1.93, 5.57, 18.54], [3.86, 4.46, 20.12], [1.93, 5.58, 20.88], [1.93, 3.35, 21.68], [1.93, 5.56, 23.28], [1.93, 3.34, 24.0], [3.85, 4.46, 24.92], [0.01, 6.68, 7.46], [1.94, 7.8, 8.29], [0.01, 8.92, 9.09], [1.93, 7.8, 10.67], [0.0, 8.92, 11.45], [0.0, 6.69, 12.24], [0.0, 8.92, 13.81], [0.0, 6.69, 14.6], [1.93, 7.8, 15.39], [0.0, 6.69, 16.97], [1.93, 7.8, 17.75], [0.0, 8.92, 18.54], [1.92, 7.81, 20.13], [3.85, 8.93, 20.88], [3.86, 6.69, 21.7], [3.85, 8.94, 23.29], [3.86, 6.69, 24.01], [1.92, 7.8, 24.85], [1.94, 10.03, 7.46], [0.01, 11.15, 8.29], [1.94, 12.26, 9.09], [3.86, 11.14, 10.67], [1.93, 12.26, 11.45], [1.93, 10.03, 12.24], [1.93, 12.26, 13.81], [1.93, 10.03, 14.6], [3.86, 11.15, 15.39], [1.93, 10.03, 16.97], [0.0, 11.15, 17.75], [1.93, 12.26, 18.54], [3.85, 11.16, 20.13], [1.92, 12.27, 20.89], [1.92, 10.04, 21.7], [1.92, 12.26, 23.3], [1.92, 10.04, 24.03], [3.85, 11.16, 24.95], [0.01, 13.37, 7.46], [1.94, 14.49, 8.29], [0.01, 15.6, 9.09], [1.93, 14.49, 10.67], [0.0, 15.6, 11.45], [0.0, 13.38, 12.24], [0.0, 15.61, 13.81], [0.0, 13.38, 14.6], [1.93, 14.49, 15.39], [0.0, 13.38, 16.97], [1.93, 14.49, 17.75], [0.0, 15.61, 18.54], [1.92, 14.5, 20.13], [3.85, 15.6, 20.89], [3.85, 13.38, 21.72], [3.85, 15.6, 23.3], [3.85, 13.38, 24.05], [1.92, 14.48, 24.94], [1.94, 16.72, 7.46], [0.01, 17.83, 8.29], [1.94, 18.95, 9.09], [3.86, 17.83, 10.67], [1.93, 18.95, 11.45], [1.93, 16.72, 12.24], [1.93, 18.95, 13.81], [1.93, 16.72, 14.6], [3.86, 17.84, 15.39], [1.93, 16.72, 16.97], [-0.0, 17.84, 17.75], [1.93, 18.95, 18.54], [3.86, 17.83, 20.13], [1.93, 18.95, 20.88], [1.92, 16.72, 21.71], [1.93, 18.94, 23.28], [1.92, 16.72, 24.03], [3.85, 17.84, 24.93], [0.02, 2.21, 42.94], [1.96, 0.21, 41.03], [1.96, 2.21, 39.97], [0.03, 0.21, 39.93], [0.02, 2.22, 38.87], [1.96, 0.21, 37.01], [0.02, 2.22, 33.89], [1.95, 0.22, 32.03], [1.95, 2.22, 30.95], [0.02, 0.21, 30.91], [0.02, 2.22, 29.88], [1.95, 0.2, 27.94], [0.02, 18.27, 42.94], [1.96, 16.26, 41.03], [1.96, 18.27, 39.97], [0.03, 16.26, 39.93], [0.02, 18.27, 38.87], [1.96, 16.26, 37.01], [0.02, 18.27, 33.89], [1.95, 16.26, 32.02], [1.95, 18.27, 30.95], [0.02, 16.26, 30.9], [0.02, 18.27, 29.88], [1.96, 16.26, 27.92], [0.02, 14.25, 42.94], [1.96, 12.24, 41.03], [1.96, 14.25, 39.97], [0.03, 12.25, 39.93], [0.02, 14.25, 38.87], [1.96, 12.25, 37.01], [0.02, 14.25, 33.89], [1.95, 12.26, 32.01], [1.95, 14.25, 30.93], [0.02, 12.25, 30.89], [0.02, 14.26, 29.86], [1.95, 12.24, 27.87], [0.02, 10.24, 42.94], [1.96, 8.23, 41.03], [1.96, 10.24, 39.97], [0.03, 8.23, 39.93], [0.02, 10.24, 38.87], [1.96, 8.23, 37.01], [0.02, 10.24, 33.89], [1.95, 8.24, 32.03], [1.95, 10.25, 30.94], [0.02, 8.24, 30.91], [0.02, 10.24, 29.86], [1.94, 8.22, 27.96], [0.02, 6.23, 42.94], [1.96, 4.22, 41.03], [1.96, 6.23, 39.97], [0.03, 4.22, 39.93], [0.02, 6.23, 38.87], [1.96, 4.22, 37.01], [0.02, 6.23, 33.89], [1.95, 4.23, 32.03], [1.95, 6.23, 30.95], [0.02, 4.22, 30.9], [0.02, 6.23, 29.88], [1.95, 4.22, 27.92]], "relaxed_positions_A": [[0.01, 20.06, 7.46], [1.94, 1.11, 8.29], [0.01, 2.23, 9.09], [1.93, 1.11, 10.67], [0.0, 2.23, 11.45], [0.0, 0.0, 12.24], [0.0, 2.23, 13.81], [0.0, 0.0, 14.6], [1.93, 1.11, 15.39], [0.0, 0.0, 16.97], [1.93, 1.11, 17.75], [0.0, 2.23, 18.54], [1.93, 1.11, 20.12], [3.86, 2.23, 20.91], [3.86, -0.0, 21.71], [3.86, 2.23, 23.28], [3.86, 20.06, 24.07], [1.93, 1.12, 24.86], [1.94, 3.34, 7.46], [0.01, 4.46, 8.29], [1.94, 5.57, 9.09], [3.86, 4.46, 10.67], [1.93, 5.57, 11.45], [1.93, 3.34, 12.24], [1.93, 5.57, 13.81], [1.93, 3.34, 14.6], [3.86, 4.46, 15.39], [1.93, 3.34, 16.97], [0.0, 4.46, 17.75], [1.93, 5.57, 18.54], [3.86, 4.46, 20.12], [1.93, 5.58, 20.91], [1.93, 3.34, 21.7], [1.93, 5.56, 23.28], [1.93, 3.34, 24.07], [3.86, 4.46, 24.9], [0.01, 6.68, 7.46], [1.94, 7.8, 8.29], [0.01, 8.92, 9.09], [1.93, 7.8, 10.67], [0.0, 8.92, 11.45], [0.0, 6.69, 12.24], [0.0, 8.92, 13.81], [0.0, 6.69, 14.6], [1.93, 7.8, 15.39], [0.0, 6.69, 16.97], [1.93, 7.8, 17.75], [0.0, 8.92, 18.54], [1.93, 7.81, 20.13], [3.86, 8.92, 20.92], [3.86, 6.69, 21.71], [3.86, 8.93, 23.3], [3.86, 6.68, 24.07], [1.93, 7.79, 24.86], [1.94, 10.03, 7.46], [0.01, 11.15, 8.29], [1.94, 12.26, 9.09], [3.86, 11.14, 10.67], [1.93, 12.26, 11.45], [1.93, 10.03, 12.24], [1.93, 12.26, 13.81], [1.93, 10.03, 14.6], [3.86, 11.15, 15.39], [1.93, 10.03, 16.97], [0.0, 11.15, 17.75], [1.93, 12.26, 18.54], [3.86, 11.15, 20.13], [1.93, 12.27, 20.93], [1.93, 10.04, 21.72], [1.93, 12.26, 23.31], [1.93, 10.04, 24.09], [3.86, 11.15, 24.93], [0.01, 13.37, 7.46], [1.94, 14.49, 8.29], [0.01, 15.6, 9.09], [1.93, 14.49, 10.67], [0.0, 15.6, 11.45], [0.0, 13.38, 12.24], [0.0, 15.61, 13.81], [0.0, 13.38, 14.6], [1.93, 14.49, 15.39], [0.0, 13.38, 16.97], [1.93, 14.49, 17.75], [0.0, 15.61, 18.54], [1.93, 14.49, 20.13], [3.86, 15.6, 20.92], [3.86, 13.38, 21.72], [3.86, 15.61, 23.31], [3.86, 13.38, 24.11], [1.93, 14.5, 24.92], [1.94, 16.72, 7.46], [0.01, 17.83, 8.29], [1.94, 18.95, 9.09], [3.86, 17.83, 10.67], [1.93, 18.95, 11.45], [1.93, 16.72, 12.24], [1.93, 18.95, 13.81], [1.93, 16.72, 14.6], [3.86, 17.84, 15.39], [1.93, 16.72, 16.97], [0.0, 17.84, 17.75], [1.93, 18.95, 18.54], [3.86, 17.83, 20.13], [1.93, 18.95, 20.91], [1.93, 16.72, 21.71], [1.93, 18.94, 23.29], [1.93, 16.73, 24.09], [3.86, 17.85, 24.9], [0.02, 2.21, 42.85], [1.95, 0.2, 40.95], [1.95, 2.21, 39.89], [0.02, 0.21, 39.85], [0.02, 2.21, 38.78], [1.95, 0.21, 36.92], [0.02, 2.21, 33.8], [1.95, 0.21, 31.93], [1.95, 2.21, 30.93], [0.02, 0.21, 30.9], [0.02, 2.22, 29.89], [1.95, 0.2, 28.02], [0.02, 18.26, 42.85], [1.95, 16.26, 40.95], [1.95, 18.26, 39.89], [0.02, 16.26, 39.85], [0.02, 18.27, 38.78], [1.95, 16.26, 36.92], [0.02, 18.27, 33.8], [1.95, 16.26, 31.93], [1.95, 18.27, 30.93], [0.02, 16.26, 30.89], [0.02, 18.27, 29.9], [1.96, 16.26, 28.0], [0.02, 14.25, 42.85], [1.95, 12.24, 40.95], [1.95, 14.25, 39.89], [0.02, 12.25, 39.85], [0.02, 14.25, 38.78], [1.95, 12.25, 36.92], [0.02, 14.25, 33.8], [1.95, 12.25, 31.93], [1.95, 14.25, 30.92], [0.02, 12.25, 30.89], [0.02, 14.26, 29.88], [1.95, 12.24, 27.99], [0.02, 10.24, 42.85], [1.95, 8.23, 40.95], [1.95, 10.24, 39.89], [0.02, 8.23, 39.85], [0.02, 10.24, 38.78], [1.95, 8.23, 36.92], [0.02, 10.24, 33.8], [1.95, 8.24, 31.94], [1.95, 10.24, 30.93], [0.02, 8.24, 30.9], [0.02, 10.24, 29.89], [1.95, 8.24, 28.04], [0.02, 6.22, 42.85], [1.95, 4.22, 40.95], [1.95, 6.23, 39.89], [0.02, 4.22, 39.85], [0.02, 6.23, 38.78], [1.95, 4.22, 36.92], [0.02, 6.23, 33.8], [1.95, 4.22, 31.93], [1.95, 6.23, 30.93], [0.02, 4.22, 30.89], [0.02, 6.23, 29.9], [1.95, 4.22, 28.0]], "largest_force_eV_per_A": 0.016}, "notes_on_the_results": {"warnings": ["In the slab of TmOI, the elements' potentials have shifted from the bulk's by amounts that differ by 0.51 eV, and their mean places its edges."]}, "run_times": ["structure search with the learned potential PET-MAD and D3 (168 atoms): 291 s on 16 vCPUs (AMD EPYC).", "r²SCAN+rVV10 potentials and edges of a bulk crystal in our DFT code, 2 runs (3 to 6 atoms): 6 to 9 s each on 16 vCPUs (AMD EPYC).", "HSE06 band edges of a bulk crystal in our DFT code (3 atoms): 6 s on 16 vCPUs (Intel Xeon).", "HSE06 band edges of a bulk crystal in our DFT code (6 atoms): 29 s on 16 vCPUs (AMD EPYC).", "r²SCAN+rVV10 relaxation of a slab in our DFT code, 3 runs (60 to 168 atoms): 137 to 1,506 s each on 16 vCPUs (Intel Xeon).", "r²SCAN+rVV10 single point of a slab in our DFT code, 3 runs (60 to 168 atoms): 99 to 695 s each on 16 vCPUs (Intel Xeon)."]}